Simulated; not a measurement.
{"formula": "AlTa4S8", "space_group": "F-43m", "property": "Bader charges", "method": {"name": "r²SCAN, with Bader's analysis of the density", "program": "our DFT code", "known_error": "In our tests on over 100 crystals, our DFT code's and VASP's mean charges of an element differed by 0.01 e in the median, and by about 0.3 e at most, in perchlorates, where our DFT code's match a calculation with all the electrons."}, "notes": ["Sites are numbered by element in the order of the structure's list, and are given only where an element's atoms differ by 0.05 e or more.", "A Bader charge is not an oxidation state: in a salt it's usually smaller, and in an alloy it also counts how the atoms share the space.", "Our own script averages the atoms' charges, and gives any maximum of the density on a bond between two like atoms of a non-metal or metalloid to those atoms.", "Electrons between the atoms, as in an electride, count as an atom's unless the density has a maximum there.", "The values leave out spin–orbit coupling."], "caution": "The crystal's structure or ground state is in some doubt; see the notes after the results.", "structure": {"cell": {"a": 9.977}, "sites": [["Al", "4a", 0, 0, 0], ["Ta", "16e", 0.3952, 0.3952, 0.3952], ["S", "16e", 0.1323, 0.1323, 0.1323], ["S", "16e", 0.6326, 0.6326, 0.6326]], "relaxed_in": "r²SCAN", "starting_structure": "a guess, made by putting other elements into another crystal's structure, and relaxing or resizing it with learned potentials"}, "values": {"mean_charges_e": {"Al": 2.33, "Ta": 1.73, "S": -1.16}, "charges_of_unlike_sites_e": {"S1": -1.3, "S2": -1.01}, "mean_basin_volumes_Å3": {"Al": 5.6, "Ta": 13.0, "S": 23.8}}, "ground_state": {"method": "r²SCAN", "program": "our DFT code", "energy_above_hull_meV_per_atom": 45, "magnetic_order": "none"}, "notes_on_the_results": {"notes": ["The remaining notes are on the crystal's structure and ground state.", "The crystal lies 45 meV per atom above another structure of this formula, one built by analogy with a form of MnTa₄S₈, in space group P6_3/mmc."]}, "run_times": {"this_property": ["Our DFT code, r²SCAN single point with Bader charges (13 atoms, 7×7×7 k-mesh): 48 s on 4 vCPUs (Intel Xeon)."]}}